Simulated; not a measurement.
{"material": "P-3m1 TiSe₂(0001) on Fm-3m BaF₂(110)", "family": "metals on semiconductors and insulators", "design": {"substrate": "BaF2", "film": "TiSe2", "fit": 1}, "method": "One abrupt interface between two stoichiometric slabs in vacuum, at 0 K, with the film strained to the substrate. Indices are on the axes of each space group's standard setting. Each crystal was relaxed beforehand in r²SCAN+rVV10 in VASP. The learned potential PET-MAD ranked its faces and endings, and with D3 chose the arrangement, and but for magnetic metals and some other magnets set the film's thinning and inner displacements and each slab's far face, which DFT holds as they are. r²SCAN+rVV10 in our DFT code (PAW, 480 eV, dipole correction) relaxed up to 6 Å on each side of the interface, and the same atoms of each slab alone, for up to three pairs of endings. The values are those of the pair with the highest work of separation less the cost of its two cuts, which is the potential's less what the bare slabs gain in DFT. Band edges are those of the unstrained bulk crystals in HSE06, plus any spin–orbit shift from r²SCAN in VASP, lined up by the atoms' potentials in each slab's middle, and followed to the interface along any field there.", "check_against_measurements": {"summary": "The barriers were compared with published measurements on 249 pairs, whatever face was measured and with a pair's two barriers related by its measured gap, and were 0.45 eV off for electrons and 0.53 for holes (root mean square), with the largest misses on wide gaps. Their differences between two substrates under one metal beat predicting none, though for electrons only narrowly without the gaps of over 5 eV, but those between two metals on one substrate didn't: they were 0.44 eV off against 0.38, though 70% of those measured at 0.2 eV or more had the right sign. The works were compared with those of 62 pairs, mostly from liquid drops on ceramics or glass and then raised by 28% (the median by which the solid metals' calculated surface energies exceed their liquids' measured surface tensions), and were 0.76 J/m² too high on average, most of all on nitrides, SiC and diamond, and their differences were worse than predicting none (1.04 against 0.54 J/m²). The dipole is unchecked. Where two metals' barriers were calculated to differ by 0.65 eV or more, the measured difference was typically a third of that, so a ranking of metals is the calculation's, and may not hold in real contacts. The 25 electron barriers that were calculated at 0.6 eV or less, with 1.5 eV or more for holes, were 0.5 eV too low on average. About a fifth of the library was added after this comparison: most of its magnets, ordered alloys and semimetals, every crystal of over 24 atoms, and those with Pr, Nd or a noble gas. Eleven electron barriers with those metals, seven of them Cr's, were then 0.77 eV off, or 0.43 without Cr on BN, which was 2.2 eV too low. Three more were stopped unfinished.", "properties": {"electron barrier": {"bar": "missed, with an error in a change of substrate of 0.63 eV, against a bar of 0.40 and 1.31 for predicting no change", "least_change_taken_as_resolved": "0.65 eV"}, "hole barrier": {"bar": "missed, with an error in a change of substrate of 0.80 eV, against a bar of 0.40 and 1.71 for predicting no change", "least_change_taken_as_resolved": "0.8 eV"}}, "failed": {"a barrier's change between two metals on one substrate": "an error of 0.44 eV, against a bar of 0.40 and 0.38 for predicting no change", "work of separation": "an error in a change of 1.04 J/m², against a bar of 0.45 and 0.54 for predicting no change"}}, "known_limit": "Against measurements of liquid metals on crystals with a gap, this method's works of separation did worse than predicting no change. They are those of ideal, clean faces, and can be many times the measured ones, above all on diamond, SiC and nitrides. Our DFT code often warns that a k-mesh, which is shifted off Γ, lacks the crystal's symmetry. For 107 bulk crystals with that warning, the HSE06 gaps were within 0.1 eV of VASP's. Its effect on the slabs is untested.", "warnings": ["Nothing tests how far the two crystals would react in time, or whether this interface could be grown. Other faces, endings or oxygen contents can give very different values."], "caution": "Some of these results are doubtful; see the notes after them.", "substrate": {"formula": "BaF2", "space_group": "Fm-3m", "lattice_lengths_A": [6.155, 6.155, 6.155], "face": "(110)", "cells_in_the_ending": 1, "outer_planes_before_relaxing": "BaF₂, BaF₂ at 2.2 Å", "on_the_relaxed_bare_face": "each element's outermost atom lies at a depth of 0.0 Å for F and 0.1 Å for Ba", "hse06_gap_eV": 8.84, "r2scan_rvv10_gap_without_spin_orbit_coupling_eV": 7.31, "spin_orbit_coupling_included": true, "bare_ionisation_energy_eV": 8.22, "bare_electron_affinity_eV": -0.61}, "film": {"formula": "TiSe2", "space_group": "P-3m1", "lattice_lengths_A": [3.546, 3.546, 6.074], "face": "(0001)", "cells_in_the_ending": 1, "outer_planes_before_relaxing": "Se, Ti at 1.5 Å", "on_the_relaxed_bare_face": "each element's outermost atom lies at a depth of 0.0 Å for Se and 1.5 Å for Ti", "note": "The lattice lengths are the unstrained crystal's, and the bare levels the strained film's.", "bare_work_function_eV": 5.49}, "fit": "10 cells of TiSe₂(0001) on 4 of BaF₂(110), with [1-100] along [001], in 107.2 Å² and 168 atoms; the film is strained by +0.2% and −1.8% in the plane and +1.2% along its normal", "values": {"electron_barrier_eV": 5.89, "hole_barrier_eV": 2.95, "work_of_separation_J_per_m2": 0.25, "shortest_distance_across_A": 3.18, "interface_dipole_eV": 0.22}, "standard_errors": {}, "definitions": {"electron_barrier_eV": "The substrate's conduction edge less the Fermi level.", "hole_barrier_eV": "The Fermi level less the substrate's valence edge.", "work_of_separation_J_per_m2": "The energy to part the interface into two relaxed slabs, with the film still strained.", "shortest_distance_across_A": "The shortest distance between an atom of the substrate and one of the film.", "interface_dipole_eV": "How far joining raises the film's levels against the substrate's, from where a common vacuum level puts them."}, "search": ["the learned potential PET-MAD, with D3's dispersion, relaxed 32 placings, and has a work of separation of 0.31 J/m² for this one", "BaF₂ ends, before relaxing and in one cell of its face, in BaF₂, BaF₂ at 2.2 Å", "TiSe₂ ends, before relaxing and in one cell of its face, in Se, Ti at 1.5 Å"], "other_endings": [], "bonding": "shortest distance across 3.18 Å (Se–F, the film's atom first); contacts within 1.17 times their covalent radii and 0.7 Å of both atoms' shortest: Se–Ba 6.5 per nm² at 3.57–3.86 Å", "structure": {"cell_A": [[0.0, 6.155, 0.0], [-17.41, 0.0, 0.0], [0.0, 0.0, 43.2]], "symbols": "Ba F F Ba F F Ba F F Ba F F Ba F F Ba F F Ba F F Ba F F Ba F F Ba F F Ba F F Ba F F Ba F F Ba F F Ba F F Ba F F Ba F F Ba F F Ba F F Ba F F Ba F F Ba F F Ba F F Ba F F Ba F F Ba F F Ba F F Ba F F Ba F F Ba F F Ba F F Ba F F Ba F F Ba F F Ba F F Ba F F Se Ti Se Se Ti Se Se Ti Se Se Ti Se Se Ti Se Se Ti Se Se Ti Se Se Ti Se Se Ti Se Se Ti Se Se Ti Se Se Ti Se Se Ti Se Se Ti Se Se Ti Se Se Ti Se Se Ti Se Se Ti Se Se Ti Se Se Ti Se", "substrate_atoms": 108, "positions_from_the_learned_potential_A": [[-13.06, 0.0, 6.89], [-10.88, 1.42, 6.81], [-10.88, 4.73, 6.8], [-10.88, 3.08, 8.87], [-13.06, 4.63, 8.94], [-13.06, 1.53, 8.95], [-13.06, 0.0, 11.14], [-10.88, 1.55, 11.11], [-10.88, 4.61, 11.11], [-10.88, 3.08, 13.31], [-13.06, 4.62, 13.31], [-13.06, 1.54, 13.31], [-13.06, 0.0, 15.48], [-10.88, 1.54, 15.48], [-10.88, 4.62, 15.48], [-10.88, 3.08, 17.66], [-13.06, 4.62, 17.66], [-13.06, 1.54, 17.66], [-13.06, 0.01, 19.85], [-10.88, 1.55, 19.83], [-10.88, 4.61, 19.83], [-10.88, 3.09, 22.1], [-13.05, 4.64, 22.02], [-13.05, 1.54, 22.01], [-13.05, 0.02, 24.11], [-10.87, 1.45, 24.1], [-10.89, 4.73, 24.14], [-8.71, 0.0, 6.89], [-6.53, 1.42, 6.81], [-6.53, 4.73, 6.8], [-6.53, 3.08, 8.87], [-8.71, 4.63, 8.94], [-8.7, 1.53, 8.95], [-8.71, 0.0, 11.14], [-6.53, 1.55, 11.11], [-6.53, 4.61, 11.11], [-6.53, 3.08, 13.31], [-8.7, 4.62, 13.31], [-8.7, 1.54, 13.31], [-8.7, 0.0, 15.48], [-6.53, 1.54, 15.48], [-6.53, 4.62, 15.48], [-6.53, 3.08, 17.66], [-8.7, 4.62, 17.66], [-8.7, 1.54, 17.66], [-8.7, 0.0, 19.85], [-6.52, 1.54, 19.83], [-6.53, 4.61, 19.83], [-6.53, 3.07, 22.1], [-8.7, 4.63, 22.01], [-8.7, 1.53, 22.01], [-8.71, 0.0, 24.11], [-6.51, 1.42, 24.13], [-6.54, 4.71, 24.12], [-4.35, 0.0, 6.89], [-2.18, 1.42, 6.81], [-2.18, 4.73, 6.8], [-2.18, 3.08, 8.87], [-4.35, 4.63, 8.94], [-4.35, 1.53, 8.95], [-4.35, 0.0, 11.14], [-2.18, 1.55, 11.11], [-2.18, 4.61, 11.11], [-2.18, 3.08, 13.31], [-4.35, 4.62, 13.31], [-4.35, 1.54, 13.31], [-4.35, 0.0, 15.48], [-2.18, 1.54, 15.48], [-2.18, 4.62, 15.48], [-2.18, 3.08, 17.66], [-4.35, 4.62, 17.66], [-4.35, 1.54, 17.66], [-4.35, 6.15, 19.85], [-2.18, 1.54, 19.83], [-2.17, 4.6, 19.83], [-2.17, 3.06, 22.1], [-4.35, 4.61, 22.0], [-4.35, 1.51, 22.01], [-4.35, 6.13, 24.1], [-2.18, 1.42, 24.14], [-2.16, 4.7, 24.11], [-0.0, 0.0, 6.89], [-15.23, 1.42, 6.81], [-15.23, 4.73, 6.8], [-15.24, 3.08, 8.87], [-0.0, 4.63, 8.94], [-17.41, 1.53, 8.95], [-0.0, 0.0, 11.14], [-15.23, 1.55, 11.11], [-15.23, 4.61, 11.11], [-15.23, 3.08, 13.31], [0.0, 4.62, 13.31], [0.0, 1.54, 13.31], [0.0, 0.0, 15.48], [-15.23, 1.54, 15.48], [-15.23, 4.62, 15.48], [-15.23, 3.08, 17.66], [0.0, 4.62, 17.66], [0.0, 1.54, 17.66], [-17.41, 6.15, 19.85], [-15.23, 1.55, 19.83], [-15.23, 4.61, 19.83], [-15.23, 3.09, 22.1], [-17.41, 4.62, 22.01], [-17.4, 1.52, 22.01], [-17.41, 6.15, 24.1], [-15.24, 1.45, 24.12], [-15.21, 4.73, 24.13], [-5.93, 0.47, 36.4], [-4.19, 5.58, 34.87], [-4.19, 1.48, 33.34], [-5.94, 0.45, 30.4], [-4.18, 5.55, 28.89], [-4.19, 1.47, 27.35], [-9.41, 0.47, 36.4], [-7.67, 5.58, 34.87], [-7.67, 1.48, 33.34], [-9.42, 0.44, 30.39], [-7.65, 5.55, 28.87], [-7.66, 1.46, 27.33], [-7.67, 3.55, 36.4], [-5.93, 2.5, 34.87], [-5.93, 4.56, 33.34], [-7.68, 3.52, 30.39], [-5.92, 2.49, 28.87], [-5.93, 4.53, 27.34], [-12.89, 0.47, 36.4], [-11.16, 5.58, 34.87], [-11.15, 1.48, 33.34], [-12.9, 0.44, 30.39], [-11.14, 5.55, 28.86], [-11.16, 1.44, 27.32], [-11.15, 3.55, 36.4], [-9.41, 2.5, 34.87], [-9.41, 4.56, 33.34], [-11.16, 3.52, 30.38], [-9.41, 2.47, 28.85], [-9.41, 4.52, 27.33], [-16.37, 0.47, 36.4], [-14.64, 5.58, 34.87], [-14.63, 1.48, 33.34], [-16.38, 0.44, 30.4], [-14.63, 5.55, 28.86], [-14.65, 1.45, 27.32], [-14.63, 3.55, 36.4], [-12.9, 2.5, 34.87], [-12.89, 4.56, 33.34], [-14.64, 3.52, 30.38], [-12.88, 2.46, 28.85], [-12.9, 4.51, 27.32], [-2.44, 0.47, 36.4], [-0.71, 5.58, 34.87], [-0.7, 1.48, 33.34], [-2.45, 0.45, 30.41], [-0.71, 5.56, 28.89], [-0.72, 1.46, 27.34], [-0.7, 3.55, 36.4], [-16.38, 2.5, 34.87], [-16.37, 4.56, 33.34], [-0.7, 3.52, 30.4], [-16.36, 2.47, 28.86], [-16.39, 4.52, 27.34], [-4.19, 3.55, 36.4], [-2.45, 2.5, 34.87], [-2.45, 4.56, 33.34], [-4.2, 3.52, 30.41], [-2.43, 2.5, 28.88], [-2.45, 4.53, 27.35]], "relaxed_positions_A": [[-13.06, 0.0, 6.89], [-10.88, 1.42, 6.81], [-10.88, 4.73, 6.8], [-10.88, 3.08, 8.87], [-13.06, 4.63, 8.94], [-13.06, 1.53, 8.95], [-13.06, 0.0, 11.14], [-10.88, 1.55, 11.11], [-10.88, 4.61, 11.11], [-10.88, 3.08, 13.31], [-13.06, 4.62, 13.31], [-13.06, 1.54, 13.31], [-13.06, 0.0, 15.48], [-10.88, 1.54, 15.48], [-10.88, 4.62, 15.48], [-10.88, 3.08, 17.66], [-13.06, 4.62, 17.66], [-13.06, 1.54, 17.66], [-13.06, 0.0, 19.82], [-10.88, 1.55, 19.85], [-10.88, 4.61, 19.85], [-10.88, 3.09, 22.08], [-13.06, 4.64, 22.02], [-13.06, 1.54, 22.01], [-13.06, 0.01, 24.08], [-10.87, 1.45, 24.13], [-10.89, 4.71, 24.16], [-8.71, 0.0, 6.89], [-6.53, 1.42, 6.81], [-6.53, 4.73, 6.8], [-6.53, 3.08, 8.87], [-8.71, 4.63, 8.94], [-8.7, 1.53, 8.95], [-8.71, 0.0, 11.14], [-6.53, 1.55, 11.11], [-6.53, 4.61, 11.11], [-6.53, 3.08, 13.31], [-8.7, 4.62, 13.31], [-8.7, 1.54, 13.31], [-8.7, 0.0, 15.48], [-6.53, 1.54, 15.48], [-6.53, 4.62, 15.48], [-6.53, 3.08, 17.66], [-8.7, 4.62, 17.66], [-8.7, 1.54, 17.66], [-8.7, -0.0, 19.82], [-6.53, 1.54, 19.85], [-6.53, 4.6, 19.85], [-6.53, 3.06, 22.08], [-8.7, 4.62, 22.01], [-8.71, 1.53, 22.01], [-8.71, -0.0, 24.08], [-6.51, 1.43, 24.15], [-6.54, 4.69, 24.14], [-4.35, 0.0, 6.89], [-2.18, 1.42, 6.81], [-2.18, 4.73, 6.8], [-2.18, 3.08, 8.87], [-4.35, 4.63, 8.94], [-4.35, 1.53, 8.95], [-4.35, 0.0, 11.14], [-2.18, 1.55, 11.11], [-2.18, 4.61, 11.11], [-2.18, 3.08, 13.31], [-4.35, 4.62, 13.31], [-4.35, 1.54, 13.31], [-4.35, 0.0, 15.48], [-2.18, 1.54, 15.48], [-2.18, 4.62, 15.48], [-2.18, 3.08, 17.66], [-4.35, 4.62, 17.66], [-4.35, 1.54, 17.66], [-4.35, 6.15, 19.82], [-2.18, 1.54, 19.84], [-2.17, 4.6, 19.85], [-2.17, 3.06, 22.08], [-4.35, 4.6, 22.0], [-4.35, 1.51, 22.01], [-4.35, 6.12, 24.07], [-2.18, 1.42, 24.16], [-2.17, 4.69, 24.13], [-0.0, 0.0, 6.89], [-15.23, 1.42, 6.81], [-15.23, 4.73, 6.8], [-15.24, 3.08, 8.87], [-0.0, 4.63, 8.94], [-17.41, 1.53, 8.95], [-0.0, 0.0, 11.14], [-15.23, 1.55, 11.11], [-15.23, 4.61, 11.11], [-15.23, 3.08, 13.31], [0.0, 4.62, 13.31], [0.0, 1.54, 13.31], [0.0, 0.0, 15.48], [-15.23, 1.54, 15.48], [-15.23, 4.62, 15.48], [-15.23, 3.08, 17.66], [0.0, 4.62, 17.66], [0.0, 1.54, 17.66], [-17.41, 6.15, 19.82], [-15.23, 1.55, 19.85], [-15.23, 4.61, 19.85], [-15.23, 3.08, 22.08], [-17.41, 4.61, 22.01], [-17.41, 1.52, 22.01], [-17.41, 6.14, 24.08], [-15.25, 1.45, 24.14], [-15.22, 4.71, 24.16], [-5.91, 0.46, 36.46], [-4.17, 5.56, 34.93], [-4.17, 1.47, 33.4], [-5.93, 0.45, 30.37], [-4.24, 5.56, 28.84], [-4.22, 1.47, 27.31], [-9.39, 0.46, 36.46], [-7.65, 5.56, 34.93], [-7.65, 1.47, 33.4], [-9.41, 0.45, 30.36], [-7.72, 5.56, 28.84], [-7.69, 1.46, 27.3], [-7.65, 3.53, 36.46], [-5.91, 2.49, 34.93], [-5.91, 4.54, 33.4], [-7.71, 3.53, 30.36], [-5.87, 2.5, 28.84], [-5.93, 4.53, 27.3], [-12.87, 0.46, 36.46], [-11.13, 5.56, 34.93], [-11.13, 1.47, 33.4], [-12.89, 0.44, 30.36], [-11.21, 5.56, 28.83], [-11.18, 1.44, 27.29], [-11.13, 3.53, 36.46], [-9.39, 2.49, 34.93], [-9.39, 4.54, 33.4], [-11.19, 3.52, 30.36], [-9.36, 2.48, 28.83], [-9.41, 4.52, 27.3], [-16.35, 0.46, 36.46], [-14.62, 5.56, 34.93], [-14.61, 1.47, 33.4], [-16.37, 0.45, 30.36], [-14.69, 5.56, 28.83], [-14.67, 1.45, 27.29], [-14.61, 3.53, 36.46], [-12.88, 2.49, 34.93], [-12.87, 4.54, 33.4], [-14.66, 3.52, 30.36], [-12.83, 2.47, 28.83], [-12.89, 4.51, 27.3], [-2.42, 0.46, 36.46], [-0.69, 5.56, 34.93], [-0.68, 1.47, 33.4], [-2.44, 0.46, 30.37], [-0.77, 5.56, 28.84], [-0.75, 1.46, 27.3], [-0.68, 3.53, 36.46], [-16.36, 2.49, 34.93], [-16.35, 4.54, 33.4], [-0.73, 3.53, 30.36], [-16.31, 2.48, 28.82], [-16.37, 4.52, 27.29], [-4.17, 3.53, 36.46], [-2.43, 2.49, 34.93], [-2.42, 4.54, 33.4], [-4.22, 3.53, 30.37], [-2.38, 2.5, 28.84], [-2.44, 4.53, 27.3]], "largest_force_eV_per_A": 0.07}, "notes_on_the_results": {"warnings": ["TiSe₂ has few states at its Fermi level, which its faces, strain or doping can therefore move, and it's calculated without spin–orbit coupling."]}, "run_times": ["structure search with the learned potential PET-MAD and D3 (168 atoms): 143 s on 16 vCPUs (Intel Xeon).", "r²SCAN+rVV10 potentials and edges of a bulk crystal in our DFT code (3 atoms): 10 s on 16 vCPUs (AMD EPYC).", "HSE06 band edges of a bulk crystal in our DFT code (3 atoms): 6 s on 16 vCPUs (AMD EPYC).", "r²SCAN+rVV10 relaxation of a slab in our DFT code, 3 runs (60 to 168 atoms): 36 to 897 s each on 16 vCPUs (AMD EPYC).", "r²SCAN+rVV10 single point of a slab in our DFT code, 2 runs (108 to 168 atoms): 145 to 537 s each on 60 vCPUs (Intel Xeon).", "r²SCAN+rVV10 single point of a slab in our DFT code (60 atoms): 111 s on 16 vCPUs (Intel Xeon)."]}